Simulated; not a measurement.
{"series": "Paramagnetic Pt on a cation's site, where that cation's formal charge and the defect's charge add to +1, with S = 1/2", "what_changes": "the host or the site, and with them perhaps the atom that holds the spin", "about": "These values are gathered from the members' own records, and the series may have further members that aren't given here. A pair of members is compared in the methods that have both. The methods disagree on it if two put it in opposite orders, each by more than any stated margin, and it's otherwise too close to tell if one is within that margin. Signs are counted likewise. A percentage is null where the mean size is within the margin. Agreement between methods doesn't show that they're right.", "quantities": [{"quantity": "the isotropic hyperfine coupling of ¹⁹⁵Pt, in MHz", "methods_and_checks": ["These are calculated by DFT in VASP, in HSE06, a dielectric-dependent PBE0, r²SCAN and PBEsol, all at HSE06's static structure, with no spin–orbit coupling. Even in the hybrids, a small isotropic part can be off by tens of per cent or more for that reason, as each record's tests on radicals show. Each cell has one k-point. For the same spin density a coupling goes as 1/S. Against measured couplings, HSE06's median error in size was 7% for nuclei other than transition-metal guests' own, which passed our check, and 39% for those, which missed it: d³ and d⁵ ions were too small, and the d⁷ and d⁸ ions of Co, Ni and Cu too large."], "members": [{"member": "Pt_Al(-2) in wurtzite AlN", "note": "the PAW file's error in its metal's a is large", "HSE06": -866.0, "DD-PBE0": -882.0, "r²SCAN": -589.0, "PBEsol": -617.0}, {"member": "Pt_Al(-2) in α-Al₂O₃", "note": "the PAW file's error in its metal's a is large; never the lowest charge", "HSE06": 286.0, "DD-PBE0": 144.0, "r²SCAN": 298.0, "PBEsol": 851.0}, {"member": "Pt_Ga(-2) in zinc-blende GaAs", "note": "the PAW file's error in its metal's a is large. In PBEsol this coupling differs between the one k-point and a mesh by 82% of the larger.", "HSE06": -168.0, "DD-PBE0": -88.5, "r²SCAN": -4.44, "PBEsol": -10.1}, {"member": "Pt_Ga(-2) in zinc-blende GaP", "note": "the PAW file's error in its metal's a is large", "HSE06": -215.0, "DD-PBE0": -144.0, "r²SCAN": -71.9, "PBEsol": -36.7}, {"member": "Pt_Hf(-3) in Hf₀.₅Zr₀.₅O₂ in hafnia's polar orthorhombic form, with Hf and Zr in alternate (001) planes", "note": "a small coupling of Zr is rough; the PAW file's error in its metal's a is large; never the lowest charge", "HSE06": 3313.0, "DD-PBE0": 3314.0, "r²SCAN": 3472.0, "PBEsol": 3412.0}, {"member": "Pt_Mg(-1) in rock-salt MgO", "note": "the PAW file's error in its metal's a is large", "HSE06": -2606.0, "DD-PBE0": -2777.0, "r²SCAN": -2845.0, "PBEsol": -1939.0}, {"member": "Pt_Si(-3) in β-Si₃N₄", "note": "the PAW file's error in its metal's a is large", "HSE06": 2138.0, "DD-PBE0": 2108.0, "r²SCAN": 2483.0, "PBEsol": 2237.0}, {"member": "Pt_Zn(-1) in wurtzite ZnO", "note": "the PAW file's error in its metal's a is large", "HSE06": 4080.0, "DD-PBE0": 4034.0, "r²SCAN": 3842.0, "PBEsol": 3582.0}, {"member": "Pt_Zr(-3) in monoclinic ZrO₂", "note": "a small coupling of Zr is rough; the PAW file's error in its metal's a is large; never the lowest charge", "HSE06": 1103.0, "DD-PBE0": 1117.0, "r²SCAN": 1079.0, "PBEsol": 1259.0}], "agreement": {"margin": 1.0, "all methods": {"on_each_member's_sign": {"agree": 9, "disagree": 0}, "on_each_pair's_order": {"agree": 36, "disagree": 0}}, "DD-PBE0 against HSE06": {"on_each_member's_sign": {"agree": 9, "disagree": 0}, "on_each_pair's_order": {"agree": 36, "disagree": 0}, "mean_difference": -26.6, "mean_absolute_difference_as_percent_of_the_mean_size": 3.9, "mean_absolute_difference_in_changes_between_members_as_percent_of_their_mean_size": 4.0}, "r²SCAN against HSE06": {"on_each_member's_sign": {"agree": 9, "disagree": 0}, "on_each_pair's_order": {"agree": 36, "disagree": 0}, "mean_difference": 66.5, "mean_absolute_difference_as_percent_of_the_mean_size": 10.8, "mean_absolute_difference_in_changes_between_members_as_percent_of_their_mean_size": 9.7}, "PBEsol against HSE06": {"on_each_member's_sign": {"agree": 9, "disagree": 0}, "on_each_pair's_order": {"agree": 36, "disagree": 0}, "mean_difference": 186.0, "mean_absolute_difference_as_percent_of_the_mean_size": 18.1, "mean_absolute_difference_in_changes_between_members_as_percent_of_their_mean_size": 14.1}}}, {"quantity": "the net spin in the space that is nearer to the guest than to any other atom, in electrons", "methods_and_checks": ["These are calculated by DFT in VASP, in HSE06, a dielectric-dependent PBE0, r²SCAN and PBEsol, all at HSE06's static structure, with no spin–orbit coupling. Even in the hybrids, a small isotropic part can be off by tens of per cent or more for that reason, as each record's tests on radicals show. Each cell has one k-point. For the same spin density a coupling goes as 1/S. Against measured couplings, HSE06's median error in size was 7% for nuclei other than transition-metal guests' own, which passed our check, and 39% for those, which missed it: d³ and d⁵ ions were too small, and the d⁷ and d⁸ ions of Co, Ni and Cu too large."], "members": [{"member": "Pt_Al(-2) in wurtzite AlN", "note": "the PAW file's error in its metal's a is large", "HSE06": 0.627, "DD-PBE0": 0.625, "r²SCAN": 0.589, "PBEsol": 0.532}, {"member": "Pt_Al(-2) in α-Al₂O₃", "note": "the PAW file's error in its metal's a is large; never the lowest charge", "HSE06": 0.725, "DD-PBE0": 0.74, "r²SCAN": 0.703, "PBEsol": 0.654}, {"member": "Pt_Ga(-2) in zinc-blende GaAs", "note": "the PAW file's error in its metal's a is large", "HSE06": 0.434, "DD-PBE0": 0.376, "r²SCAN": 0.396, "PBEsol": 0.329}, {"member": "Pt_Ga(-2) in zinc-blende GaP", "note": "the PAW file's error in its metal's a is large", "HSE06": 0.417, "DD-PBE0": 0.376, "r²SCAN": 0.379, "PBEsol": 0.327}, {"member": "Pt_Hf(-3) in Hf₀.₅Zr₀.₅O₂ in hafnia's polar orthorhombic form, with Hf and Zr in alternate (001) planes", "note": "a small coupling of Zr is rough; the PAW file's error in its metal's a is large; never the lowest charge", "HSE06": 0.666, "DD-PBE0": 0.656, "r²SCAN": 0.64, "PBEsol": 0.586}, {"member": "Pt_Mg(-1) in rock-salt MgO", "note": "the PAW file's error in its metal's a is large", "HSE06": 0.747, "DD-PBE0": 0.762, "r²SCAN": 0.734, "PBEsol": 0.69}, {"member": "Pt_Si(-3) in β-Si₃N₄", "note": "the PAW file's error in its metal's a is large", "HSE06": 0.602, "DD-PBE0": 0.603, "r²SCAN": 0.577, "PBEsol": 0.532}, {"member": "Pt_Zn(-1) in wurtzite ZnO", "note": "the PAW file's error in its metal's a is large", "HSE06": 0.611, "DD-PBE0": 0.605, "r²SCAN": 0.571, "PBEsol": 0.478}, {"member": "Pt_Zr(-3) in monoclinic ZrO₂", "note": "a small coupling of Zr is rough; the PAW file's error in its metal's a is large; never the lowest charge", "HSE06": 0.642, "DD-PBE0": 0.632, "r²SCAN": 0.611, "PBEsol": 0.551}], "agreement": {"margin": 0.02, "all methods": {"on_each_member's_sign": {"agree": 9, "disagree": 0}, "on_each_pair's_order": {"agree": 30, "disagree": 0, "too_close_to_tell": 6}}, "DD-PBE0 against HSE06": {"on_each_member's_sign": {"agree": 9, "disagree": 0}, "on_each_pair's_order": {"agree": 32, "disagree": 0, "too_close_to_tell": 4}, "mean_difference": -0.0107, "mean_absolute_difference_as_percent_of_the_mean_size": 2.9, "mean_absolute_difference_in_changes_between_members_as_percent_of_their_mean_size": 20.8}, "r²SCAN against HSE06": {"on_each_member's_sign": {"agree": 9, "disagree": 0}, "on_each_pair's_order": {"agree": 31, "disagree": 0, "too_close_to_tell": 5}, "mean_difference": -0.0301, "mean_absolute_difference_as_percent_of_the_mean_size": 5.0, "mean_absolute_difference_in_changes_between_members_as_percent_of_their_mean_size": 8.2}, "PBEsol against HSE06": {"on_each_member's_sign": {"agree": 9, "disagree": 0}, "on_each_pair's_order": {"agree": 30, "disagree": 0, "too_close_to_tell": 6}, "mean_difference": -0.088, "mean_absolute_difference_as_percent_of_the_mean_size": 14.5, "mean_absolute_difference_in_changes_between_members_as_percent_of_their_mean_size": 19.9}}}]}